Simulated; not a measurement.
{"series": "Ordered monolayers: R = pentafluorophenyl; bare Pt(111); 3.75 molecules per nm²", "what_changes": "the head", "about": "These values are gathered from the members' own records, and the series may have further members that aren't given here. A pair of members is compared in the methods that have both. The methods disagree on it if two put it in opposite orders, each by more than any stated margin, and it's otherwise too close to tell if one is within that margin. Signs are counted likewise. A percentage is null where the mean size is within the margin. Agreement between methods doesn't show that they're right.", "quantities": [{"quantity": "the energy of the equation, per molecule, in eV", "methods_and_checks": ["Plane-wave PAW DFT in VASP 6.6.1, at 0 K with no vibrations. rev-vdW-DF2 relaxed the structures, and r²SCAN+rVV10, optB88-vdW and BEEF-vdW are single points on those. These calculations missed our marks against measured monolayers, as their changes of work function are off by 69 to 87%, mostly too negative, and their energies are unchecked. A second, harder search of 55 random layers found a packing over 0.1 eV lower for 3 of them, by up to 0.3 eV (16%). It moved their changes of work function, which depend strongly on the packing, by about 0.14 eV (12%) on average, and by up to 1.6 eV."], "members": [{"member": "R–COOH → RCOO* + ½ H₂", "rev-vdW-DF2": -0.73, "r²SCAN+rVV10": -0.93, "optB88-vdW": -0.97, "BEEF-vdW": -0.48}, {"member": "R–PO(OH)₂ → RPO₃H* + ½ H₂", "note": "One of the face's Pt has moved by 1.0 Å under the layer, and the values include that change of the face.", "rev-vdW-DF2": -1.19, "r²SCAN+rVV10": -1.51, "optB88-vdW": -1.54, "BEEF-vdW": -0.78}], "agreement": {"margin": 0.1, "all methods": {"on_each_member's_sign": {"agree": 2, "disagree": 0}, "on_each_pair's_order": {"agree": 1, "disagree": 0}}, "r²SCAN+rVV10 against rev-vdW-DF2": {"on_each_member's_sign": {"agree": 2, "disagree": 0}, "on_each_pair's_order": {"agree": 1, "disagree": 0}, "mean_difference": -0.26, "mean_absolute_difference_as_percent_of_the_mean_size": 27.1, "mean_absolute_difference_in_changes_between_members_as_percent_of_their_mean_size": 26.1}, "optB88-vdW against rev-vdW-DF2": {"on_each_member's_sign": {"agree": 2, "disagree": 0}, "on_each_pair's_order": {"agree": 1, "disagree": 0}, "mean_difference": -0.295, "mean_absolute_difference_as_percent_of_the_mean_size": 30.7, "mean_absolute_difference_in_changes_between_members_as_percent_of_their_mean_size": 23.9}, "BEEF-vdW against rev-vdW-DF2": {"on_each_member's_sign": {"agree": 2, "disagree": 0}, "on_each_pair's_order": {"agree": 1, "disagree": 0}, "mean_difference": 0.33, "mean_absolute_difference_as_percent_of_the_mean_size": 34.4, "mean_absolute_difference_in_changes_between_members_as_percent_of_their_mean_size": 34.8}}}, {"quantity": "the change of work function, in eV", "methods_and_checks": ["Plane-wave PAW DFT in VASP 6.6.1, at 0 K with no vibrations. rev-vdW-DF2 relaxed the structures, and r²SCAN+rVV10, optB88-vdW and BEEF-vdW are single points on those. These calculations missed our marks against measured monolayers, as their changes of work function are off by 69 to 87%, mostly too negative, and their energies are unchecked. A second, harder search of 55 random layers found a packing over 0.1 eV lower for 3 of them, by up to 0.3 eV (16%). It moved their changes of work function, which depend strongly on the packing, by about 0.14 eV (12%) on average, and by up to 1.6 eV."], "members": [{"member": "R–COOH → RCOO* + ½ H₂", "rev-vdW-DF2": -0.37, "r²SCAN+rVV10": -0.4, "optB88-vdW": -0.3, "BEEF-vdW": -0.17}, {"member": "R–PO(OH)₂ → RPO₃H* + ½ H₂", "note": "One of the face's Pt has moved by 1.0 Å under the layer, and the values include that change of the face.", "rev-vdW-DF2": -0.49, "r²SCAN+rVV10": -0.47, "optB88-vdW": -0.41, "BEEF-vdW": -0.25}], "agreement": {"margin": 0.3, "all methods": {"on_each_member's_sign": {"agree": 0, "disagree": 0, "too_close_to_tell": 2}, "on_each_pair's_order": {"agree": 0, "disagree": 0, "too_close_to_tell": 1}}, "r²SCAN+rVV10 against rev-vdW-DF2": {"on_each_member's_sign": {"agree": 2, "disagree": 0}, "on_each_pair's_order": {"agree": 0, "disagree": 0, "too_close_to_tell": 1}, "mean_difference": -0.005, "mean_absolute_difference_as_percent_of_the_mean_size": 5.8, "mean_absolute_difference_in_changes_between_members_as_percent_of_their_mean_size": null}, "optB88-vdW against rev-vdW-DF2": {"on_each_member's_sign": {"agree": 1, "disagree": 0, "too_close_to_tell": 1}, "on_each_pair's_order": {"agree": 0, "disagree": 0, "too_close_to_tell": 1}, "mean_difference": 0.075, "mean_absolute_difference_as_percent_of_the_mean_size": 17.4, "mean_absolute_difference_in_changes_between_members_as_percent_of_their_mean_size": null}, "BEEF-vdW against rev-vdW-DF2": {"on_each_member's_sign": {"agree": 0, "disagree": 0, "too_close_to_tell": 2}, "on_each_pair's_order": {"agree": 0, "disagree": 0, "too_close_to_tell": 1}, "mean_difference": 0.22, "mean_absolute_difference_as_percent_of_the_mean_size": 51.2, "mean_absolute_difference_in_changes_between_members_as_percent_of_their_mean_size": null}}}]}